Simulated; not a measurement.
{"reaction": "ZrCl4 + BH3 → ZrHCl3 + BH2Cl", "what": "Exchange of ligands in the gas: Cl on Zr changes places with H on the B of BH3.", "about": "One reaction of two uncharged molecules in the gas. The first is a precursor for atomic layer or chemical vapour deposition, a fragment of one or the product of its earlier exchanges, and the other a co-reactant, etchant, by-product or radical that it may meet. Such reactions run where doses overlap, and are only analogues of those on a surface. The reaction was listed by rule, so the same pair may react faster in another way, and its molecules may never have been made. Each is taken as a monomer, though some, such as BH3 and many of Al's, dimerise. Formulas show which atoms are joined, and no multiple bonds.", "method": {"program": "PySCF 2.15.1, in Gaussian basis sets with density fitting. Elements beyond Kr have scalar-relativistic core potentials, and lighter ones no relativity.", "search": "The learned potential OrbMol-v2 searched each molecule's shapes, conformers and spins. It sought the path from random guesses with the bonds half made, and by drawing the free molecules together, and followed each saddle down on both sides. Isomers of one complex are taken to interconvert freely.", "structures": "The lowest few forms of each molecule and the lowest path's saddles were relaxed in ωB97X-D3(BJ), in def2-TZVP with def2-SVP on C and H. So were that path's intermediates, and the reactants' complex and the deepest one where the potential binds them by over 34 kJ/mol, in one whole spin. That functional also gave the harmonic vibrations (by finite differences), the dipoles, the Mayer bond orders and the Hirshfeld charges, whose free atoms are spherical, spin-restricted Hartree–Fock ones.", "energies": "Single points on those structures in def2-TZVPD, with no counterpoise correction. ωB97M-V is the main method, and each molecule has the spin that is lowest in it. Open shells are unrestricted, and so is a singlet saddle, pair's complex or molecule with a partly filled d shell, where ωB97X-D3(BJ) finds that lower. Those states were tested for stability only in that functional, from which the others start. The d⁰ molecules of Cr, Ru and Os were tested too, unless a doubt says otherwise, but are taken as open shells only where all four functionals prefer that by 8 kJ/mol or more, since exact exchange favours it. Other singlet molecules are restricted and untested. r²SCAN has no exact exchange, and usually puts barriers too low. Spin–orbit coupling is left out, but for the levels of free O, OH and halogen atoms, which are from separate first-order PBE0 runs in our DFT code.", "CCSD(T)": "On restricted Hartree–Fock orbitals with a frozen core, in def2-TZVPP, plus MP2's change on going to def2-QZVPP. It isn't extrapolated to a complete basis. Transition metals' outer s and p shells, and the d shells of Ga to Br and In to I, are correlated in these valence bases with no counterpoise correction, which overbinds their saddles and complexes (by up to 26 kJ/mol, or 39%, in a few tests in MP2).", "thermal_terms": "Ideal gases at 1 bar, of rigid rotors with unscaled harmonic vibrations, each in one conformer. The entropy of modes under about 100 cm⁻¹ is damped by Grimme's formula. All the methods share these terms.", "rates": "Transition-state theory from the free reactants over each saddle, with Eckart's tunnelling. That is in series with their meeting, as hard spheres 5 Å across, and with the products' parting, by detailed balance with such a meeting (or for a single product, with its falling apart at kT/h). They're forward rates, in the limit of high pressure, with any complex in a steady state. An error of 10 kJ/mol changes one eightfold at 300 °C. The shared entropies' error can be tenfold too, and isn't in the spread."}, "known_errors": ["Against measurements on small molecules, ωB97M-V missed three of our five marks. Its reaction enthalpies are off by 7 kJ/mol on average (8%) in 27 cases with no transition metal, which passed, and by 20 (24%) in 14 with one, which missed. Its 16 rates of abstraction are off threefold on average, which passed. Its 12 other rates are off twentyfold, and their changes between like cases by 106%, which missed. The worst are its only two of transition metals: Ti(NMe2)4 with NH3 is ten million times too slow, for no known reason, and Fe(CO)4 with H2, which changes spin, 20,000 times too fast. Its 20 activation energies are off by 7 kJ/mol (42%), which missed. In that order CCSD(T), which lacks that Ti case, is off by 6%, 16%, elevenfold, eightfold and 21%. Four more cases have no calculated rate. Nearly all the rates are of silanes and germanes, and none is of Mo, W, Ru, Rh or Ir, nor of an exchange between centres, a silylation, an addition to an oxo or a transfer of O.", "In 47 random cases with a rate, most of them small, a separate search from other random starts gave one over ten times higher in 1 (2%), by 300,000 times, and over ten times lower in 2.", "DFT refines only the potential's lowest saddle for a stage, unless that fails. "], "molecules": {"ZrCl4": {"spin": "singlet", "reacting_bonds": ["Zr–Cl 2.31 Å, order 1.12"], "charges_e": ["Zr +0.63"], "dipole_D": 0.01, "symmetry_number": 12}, "BH3": {"spin": "singlet", "reacting_bonds": ["B–H 1.20 Å, order 0.98"], "charges_e": ["B +0.18"], "dipole_D": 0.0, "symmetry_number": 6}, "ZrHCl3": {"spin": "singlet", "reacting_bonds": ["Zr–H 1.82 Å, order 0.98"], "charges_e": ["Zr +0.64"], "dipole_D": 0.07, "symmetry_number": 3}, "BH2Cl": {"spin": "singlet", "reacting_bonds": ["B–Cl 1.74 Å, order 1.32"], "charges_e": ["B +0.17"], "dipole_D": 0.64, "symmetry_number": 2}}, "reaction_enthalpy_at_298_K_kJ_mol": {"ωB97M-V": 95.9, "PW6B95-D3(BJ)": 99.3, "PBE0-D3(BJ)": 98.3, "r²SCAN-D4": 103.7, "CCSD(T)": 104.1, "range": "8.2 kJ/mol, 8% of their mean size", "signs": "agree"}, "of_which_zero_point_kJ_mol": -0.6, "reaction_entropy_at_298_K_J_mol_K": 28.0, "ωB97M-V_reaction_free_energy_at_1_bar_kJ_mol": {"100 °C": 85.2, "200 °C": 82.2, "300 °C": 79.1, "400 °C": 76.0}, "paths": [{"whole_spin": "singlet", "tries": 64, "path": "The lowest found. A lower one may exist.", "stages": [{"no_barrier": "On the potential the free reactants can fall together into an intermediate with both the old and the new bonds with no barrier. ωB97X-D3(BJ) single points at 23 places on that approach, from +1 to -95 kJ/mol over those molecules in their lowest spins, show none over 4 kJ/mol, though one between two of them wouldn't show, and that functional and basis tend to bind more than ωB97M-V does."}, {"no_barrier": "On the potential the free products can fall together into an intermediate with both the old and the new bonds with no barrier. ωB97X-D3(BJ) single points at 24 places on that approach, from +0 to -210 kJ/mol over those molecules in their lowest spins, show none over 4 kJ/mol, though one between two of them wouldn't show, and that functional and basis tend to bind more than ωB97M-V does."}], "lowest_complexes_found": [{"what": "an intermediate with both the old and the new bonds", "enthalpy_over_the_free_reactants_at_298_K_kJ_mol": {"ωB97M-V": -73.0, "PW6B95-D3(BJ)": -82.8, "PBE0-D3(BJ)": -87.0, "r²SCAN-D4": -80.0, "range": "14.0 kJ/mol, 17% of their mean size", "signs": "agree"}, "entropy_at_298_K_J_mol_K": -137.2, "parting": ["Zr–Cl 2.56 Å, order 0.51", "B–H 1.24 Å, order 0.74"], "forming": ["Zr–H 2.17 Å, order 0.22", "B–Cl 1.93 Å, order 0.81"], "other_bonds_between_the_two": ["Zr–B 2.41 Å, order 0.36", "Zr–H 2.17 Å, order 0.22"], "charge_on_the_first_reactants_atoms_e": 0.1}]}], "rates": {"no_saddle": "The methods enter only by the reaction's free energy, so their agreement says nothing of the rate's error.", "°C": [100, 200, 300, 400], "log10_rate_constant_cm3_per_molecule_and_s": {"ωB97M-V": [-21.4, -18.5, -16.6, -15.2], "PW6B95-D3(BJ)": [-21.9, -18.8, -16.9, -15.5], "PBE0-D3(BJ)": [-21.7, -18.7, -16.8, -15.4], "r²SCAN-D4": [-22.5, -19.3, -17.3, -15.8], "CCSD(T)": [-22.5, -19.4, -17.3, -15.9], "range": [1.1, 0.9, 0.7, 0.7]}, "ωB97M-V_log10_chance_per_collision": [-12.2, -9.3, -7.4, -6.1], "ωB97M-V_limited_at_300_°C_by": "the products' parting, so this is only a ceiling, and the need to line up can make the real rate far lower"}, "run_times": ["search over shapes, conformers and spins, with the learned potential OrbMol-v2, 4 runs (4 to 5 atoms): 12 to 15 s each on 4 vCPUs (AMD EPYC, Intel Xeon).", "ωB97X-D3(BJ) relaxations and vibrations, and single points in four functionals, in PySCF, 2 runs (5 atoms): 91 to 164 s each on 8 vCPUs (AMD EPYC).", "ωB97X-D3(BJ) relaxations and vibrations, and single points in four functionals, in PySCF, 2 runs (4 atoms): 14 to 18 s each on 4 vCPUs (AMD EPYC).", "search for a reaction's path, with the learned potential OrbMol-v2 (9 atoms): 145 s on 16 vCPUs (AMD EPYC).", "ωB97X-D3(BJ) single points along a path, in PySCF, 2 runs (9 atoms): 286 to 287 s each on 8 vCPUs (AMD EPYC).", "ωB97X-D3(BJ) relaxation of a complex, its vibrations, and single points in four functionals, in PySCF (9 atoms): 602 s on 8 vCPUs (AMD EPYC).", "CCSD(T) in a triple-zeta basis, and MP2 in that and a quadruple-zeta one, in PySCF, 2 runs (5 atoms): 118 to 273 s each on 8 vCPUs (AMD EPYC).", "CCSD(T) in a triple-zeta basis, and MP2 in that and a quadruple-zeta one, in PySCF, 2 runs (4 atoms): 5 to 42 s each on 4 vCPUs (AMD EPYC)."]}